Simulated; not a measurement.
{"property": "energy of a planar fault", "host": "W", "host_structure": "bcc", "fault": "coherent twin boundary on (1 1 2)", "condition": "−2% of biaxial strain", "series": ["The coherent twin boundary on (1 1 2) in bcc W, by biaxial strain"], "definition": "The energy is the excess over the perfect crystal, for each unit of the fault's area. The crystal is mirrored across the boundary. The strain lies in the fault's plane, and the crystal is free along the normal.", "method": "r²SCAN, with plane waves and PAW, in a periodic cell of 28 atoms with no vacuum, and two boundaries in its 37 Å. Its structure was searched for in the unstrained neutral crystal. The learned potential PET-MAD relaxed 28 shaken starts, of which 20 covered the two sides' translations, and 4 in cells doubled in the plane. r²SCAN relaxed the ideal structure, the potential's lowest and a shake of the best, with the atoms and the cell's third vector free. No atom was added or removed. The best was then shaken and relaxed again with the biaxial strain, so a quite different form that this favours would be missed. The plane waves faded out smoothly about a cutoff of 330 eV, with Gaussian smearing of 0.2 eV, and energies are taken to zero width. It was relaxed on 15×9×1 k-points, and its energy is on 30×19×3. The DFT code's search for lower electronic states ran on each final structure, on the coarser mesh, and included magnetic ones. PBEsol, RPBE and LDA repeated it as single points on r²SCAN's structures, at 330, 330 and 330 eV. The structures were scaled by 0.995 for PBEsol, 1.009 for RPBE and 0.989 for LDA, which brings the pure host to that functional's own volume. There is no spin–orbit coupling, and no vibration or temperature. Neighbours are listed out to 3.35 Å, or to 1.22 times the nearest one's distance if that is more.", "known_errors": "Boundaries of this sort haven't been checked against measurements. Cells half as long again moved 14 faults' energies by 1.2 mJ/m² (0.5%) on average, and at most by 9 (2.5%). A search with about three times the starts changed none of 19 boundaries drawn at random. A metal's expansion is an estimate, corrected by the finer mesh's stress and a guessed stiffness, and can differ by 0.05 Å from its relaxed structure's. The effect of strain or of carriers hasn't been checked against measurements.", "fault_energy_mJ_per_m2": {"r2SCAN": 750, "PBEsol": 664, "RPBE": 635, "LDA": 651}, "agreement": "The methods agree on the sign. They span 115, or 17% of their mean size.", "at_the_fault_r2SCAN": {"energy_for_each_cell_of_the_plane_meV": 553.2, "area_of_that_cell_ang2": 11.81, "on_the_coarser_mesh_mJ_per_m2": 732, "expansion_along_the_normal_ang": 0.1, "nearest_inequivalent_atoms": [{"element": "W", "height_ang": -5.31, "neighbours_ang": "2 W at 2.689, 2 W at 2.706, 2 W at 2.711, 1 W at 2.778, 1 W at 2.785, 4 W at 3.128, 2 W at 3.179", "bader_charge_e": 0.0}, {"element": "W", "height_ang": -4.0, "neighbours_ang": "2 W at 2.689, 2 W at 2.706, 2 W at 2.716, 1 W at 2.766, 1 W at 2.779, 4 W at 3.126, 1 W at 3.163, 1 W at 3.171", "bader_charge_e": 0.02}, {"element": "W", "height_ang": -2.68, "neighbours_ang": "2 W at 2.689, 2 W at 2.696, 2 W at 2.716, 1 W at 2.778, 1 W at 2.826, 4 W at 3.125, 1 W at 3.179, 1 W at 3.235", "bader_charge_e": 0.0}, {"element": "W", "height_ang": -1.39, "neighbours_ang": "2 W at 2.689, 2 W at 2.696, 2 W at 2.760, 1 W at 2.766, 1 W at 2.782, 2 W at 3.125, 2 W at 3.141, 1 W at 3.163", "bader_charge_e": -0.02}, {"element": "W", "height_ang": 0.0, "neighbours_ang": "2 W at 2.689, 4 W at 2.760, 2 W at 2.826, 4 W at 3.141, 2 W at 3.235", "bader_charge_e": 0.02}]}, "perfect_crystal_r2SCAN": {"space_group": "Im-3m (229)", "unstrained_cell_to_which_the_indices_refer": {"a_ang": 3.169, "b_ang": 3.169, "c_ang": 3.169, "alpha": 90.0, "beta": 90.0, "gamma": 90.0}, "bulk_modulus_at_fixed_shape_and_sites_GPa": 319, "stress_xx_yy_zz_GPa_tension_positive": [-12.3, -11.9, 0.0], "atoms": [{"element": "W", "neighbours_ang": "2 W at 2.689, 4 W at 2.711, 2 W at 2.783, 4 W at 3.128, 2 W at 3.180", "bader_charge_e": 0.0}]}, "structure_r2SCAN": {"space_group": "Pmma (51)", "cell_ang": [[2.689, 0.0, 0.0], [0.0, 4.392, 0.0], [0.0, 0.0, 37.05]], "atoms_ang": ["W 1.789 -0.001 -0.079", "W 0.896 2.195 1.238", "W 0.005 -0.001 2.554", "W 1.803 2.195 3.871", "W 0.916 -0.001 5.179", "W 0.014 2.195 6.499", "W 1.823 -0.001 7.792", "W 0.897 2.195 9.183", "W 1.823 -0.001 10.574", "W 0.014 2.195 11.867", "W 0.916 -0.001 13.187", "W 1.803 2.195 14.495", "W 0.005 -0.001 15.812", "W 0.896 2.195 17.128", "W 1.789 -0.001 18.445", "W -0.008 2.195 19.763", "W 0.884 -0.001 21.079", "W 1.775 2.195 22.396", "W -0.028 -0.001 23.704", "W 0.874 2.195 25.024", "W 1.754 -0.001 26.317", "W -0.009 2.195 27.708", "W 1.754 -0.001 29.099", "W 0.874 2.195 30.392", "W -0.028 -0.001 31.712", "W 1.775 2.195 33.020", "W 0.884 -0.001 34.337", "W -0.008 2.195 35.653"]}, "run_times": ["r²SCAN relaxation of the perfect crystal, in the DFT code (1 atoms): 11 s on 8 vCPUs (AMD EPYC).", "a search of a boundary's structures on the learned potential PET-MAD (28 atoms): 39 s on 16 vCPUs (Intel Xeon).", "r²SCAN relaxation of a fault, with single points of it and of the perfect crystal, in the DFT code (28 atoms): 978 s on 16 vCPUs (AMD EPYC).", "r²SCAN relaxation of a fault under its strain or carriers, with single points of it and of the perfect crystal, in the DFT code, in which at least one calculation stopped for want of memory (28 atoms): 744 s on 16 vCPUs (AMD EPYC).", "PBEsol search for the perfect crystal's volume, in the DFT code (1 atoms): 5 s on 8 vCPUs (AMD EPYC).", "PBEsol single points on r²SCAN's structures, in the DFT code (28 atoms): 893 s on 16 vCPUs (Intel Xeon).", "RPBE search for the perfect crystal's volume, in the DFT code (1 atoms): 5 s on 8 vCPUs (AMD EPYC).", "RPBE single points on r²SCAN's structures, in the DFT code (28 atoms): 514 s on 16 vCPUs (Intel Xeon).", "LDA search for the perfect crystal's volume, in the DFT code (1 atoms): 5 s on 8 vCPUs (AMD EPYC).", "LDA single points on r²SCAN's structures, in the DFT code (28 atoms): 329 s on 16 vCPUs (AMD EPYC)."]}